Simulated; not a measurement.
{"property": "nucleation of a metal on a surface: a small cluster", "metal": "Rh", "atoms": 3, "substrate": "bare GaAs(110)", "series": ["Rh clusters on bare GaAs(110), by the number of atoms", "Clusters of 3 atoms on bare GaAs(110), by the metal", "Clusters of 3 Rh atoms, by the substrate"], "slab": "The slab was cut from the bulk crystal, with 5 atomic layers and a bare, relaxed back. The lowest 2 are held. Its cell has 60 atoms.", "method": "Plane-wave PAW DFT, with a dipole correction, a 2×2 k-mesh shifted off Γ and 0.03 eV of Gaussian smearing, from which the energies are extrapolated to none. r²SCAN+rVV10 (cutoff 450 eV) chose the structures. PBEsol (420 eV) and rev-vdW-DF2 (420 eV) relaxed those again wherever they give a value, with no wider search. All are on r²SCAN+rVV10's lattice. In the DFT code each final energy had a search for lower electronic states with collinear spins, which doesn't try every magnetic order. There is no spin–orbit, zero-point or thermal term, and no vibrations were calculated. The free atom is in each method's lowest state, which needn't be the real atom's.", "search": "The learned potentials PET-MAD-S v1.6.0 and PET-OMat-S v1.0.0 (with D3) and a third one relaxed 530 random, grown and altered starts, and any that split or came within 4.3 Å of its periodic image was dropped. r²SCAN+rVV10 at 450 eV on a 1×1 k-mesh shifted off Γ began to relax 9 of their low structures, and went on with 2, of which 2 had the full settings. A potential also chose some of the relaxations' steps, but every structure here ends on DFT's own forces (at most 0.06 eV/Å, or 0.08 in the other relaxed methods).", "definitions": "On the learned potentials most of this metal's clusters break bonds of this surface, so flat and heaped ones aren't compared. The energies are of the lowest structure that was met by relaxing clusters onto the surface, and include any reaction, so the binding against free atoms is only a lower bound. A positive binding is a gain.", "known_errors": "This method missed our own marks against measurements. In r²SCAN+rVV10, dimers' binding on metals had a median error of 47% (0.09 eV; always guessing the measured median gives 34%), too strong in 6 of 14, with the right sign in 10 of 11 changes over 0.1 eV. Lone atoms' binding, nearly all on metals, had a median error of 26% (0.53 eV; always guessing the measured median gives 15%), too strong in 21 of 26, with the right sign in 48 of 62 changes over 0.1 eV. Whether the flat cluster of six is the lower gave the observed wetting in 50 of 59 pairs, and wrongly said 'wets' in 9 and 'does not wet' in 0, while guessing that metals alone are wetted gets 50. No nitride, silica or passivated face was among these. A search of twice the effort from another seed, on 5 random pairs of this sort, ended over 0.1 eV lower for 3 of 10 structures and as much higher for 1 (by at most 0.6 eV, or 4% of that one's binding against free atoms).", "doubts": ["Some of these results are doubtful; see the notes after them."], "energies_eV": {"binding per atom, against lone adatoms": {"r²SCAN+rVV10": 0.55, "PBEsol": 0.55, "rev-vdW-DF2": 0.61}, "energy per atom over the bulk metal": {"r²SCAN+rVV10": 0.73, "PBEsol": 0.59, "rev-vdW-DF2": 0.68}, "binding per atom, against free atoms": {"r²SCAN+rVV10": 5.05, "PBEsol": 6.09, "rev-vdW-DF2": 5.43}}, "agreement_on_the_sign": {"binding per atom, against lone adatoms": "all 3 methods agree"}, "structures_in_r²SCAN+rVV10": {"surface_cell_ang": [[11.98, 0.0], [0.0, 11.3]], "lowest": {"shape": "planar", "distances_between_neighbours_ang": [2.73, 2.84], "each_atom's_nearest_in_the_slab_ang": ["As 2.37, Ga 2.47, As 2.48, As 2.50, Ga 2.50, Ga 2.55", "As 2.34, Ga 2.46, Ga 2.50, As 2.52, As 2.66", "As 2.29, Ga 2.36, Ga 2.41, Ga 2.43"], "heights_over_the_clean_slab's_highest_atom_but_H_ang": [-0.67, -0.49, 0.0], "slab_bonds_parted": {"As–Ga": 2}, "largest_move_of_a_slab_atom_but_H_ang": 1.87, "bader_charge_e": -1.32, "atoms'_Hirshfeld_moments_muB": [0.1, 0.2, 0.1], "moment_of_the_cell_muB": 1.0, "highest_filled_and_lowest_empty_level_on_the_mesh_from_the_vacuum_eV": [-4.69, -4.41], "binding_within_the_cluster_lifted_off_and_frozen_eV": 3.55, "binding_of_that_frozen_cluster_to_the_slab_eV": 11.61, "distance_to_its_periodic_image_ang": 7.6, "atoms_from_its_middle_ang": ["Rh -1.35 -0.08 -0.28", "Rh 0.55 1.87 -0.10", "Rh 0.80 -1.80 0.39"], "nearest_slab_atoms_ang": ["As 0.38 0.16 1.49", "Ga 2.98 -2.57 -0.08", "As -1.33 1.76 -1.77", "Ga -1.38 -2.58 -0.29", "Ga 0.81 -0.39 -1.59", "Ga -1.38 3.38 0.09", "Ga -3.35 -0.17 -1.74", "As -3.30 -1.35 0.62", "Ga 2.78 3.01 -0.13", "As 0.81 4.46 0.47", "As 2.70 1.25 -1.87"]}}, "lone_adatom": {"binding_against_the_free_atom_eV": {"r²SCAN+rVV10": 4.51, "PBEsol": 5.54, "rev-vdW-DF2": 4.83}, "in_r²SCAN+rVV10": {"each_atom's_nearest_in_the_slab_ang": ["Ga 2.47, Ga 2.49, Ga 2.55, As 2.69, As 2.70, As 2.70"], "heights_over_the_clean_slab's_highest_atom_but_H_ang": [-0.51], "largest_move_of_a_slab_atom_but_H_ang": 0.3, "bader_charge_e": -0.24, "atoms'_Hirshfeld_moments_muB": [0.6], "moment_of_the_cell_muB": 1.0, "highest_filled_and_lowest_empty_level_on_the_mesh_from_the_vacuum_eV": [-5.08, -4.43]}}, "free_atom's_unpaired_electrons": {"r²SCAN+rVV10": 3.0, "PBEsol": 3.0, "rev-vdW-DF2": 3.0, "HSE06+D3(BJ)": 3.0}, "bulk_metal_cohesive_energy_eV": {"r²SCAN+rVV10": 5.79, "PBEsol": 6.68, "rev-vdW-DF2": 6.11}, "clean_slab_in_r²SCAN+rVV10": {"band_edges_from_the_vacuum_on_a_2x2_mesh_through_Gamma_eV": [-5.17, -4.16]}, "other_runs": "Those of the lone adatom, the clean slab and the other references are in this pair's record of two atoms, and each smaller cluster's in its own.", "notes_on_the_results": {"doubts": ["An atom of the lowest cluster of 2 lies 0.9 Å below the slab's highest atom but H, and so in the surface or a hollow of it.", "An atom of the lowest cluster lies 0.7 Å below the slab's highest atom but H, and so in the surface or a hollow of it.", "On the learned potentials, bonds of the slab parted under 68% of the clusters of four that were let down on it. Such structures are many, so a lower one may well have been missed, for the lone adatom too.", "The program questioned the state or energy of the lowest cluster in r²SCAN+rVV10 (unconfirmed_state), the lowest cluster in PBEsol (unconfirmed_state) and the lowest cluster in rev-vdW-DF2 (unconfirmed_state)."]}, "run_times": ["relaxations with a learned potential, and not DFT, 2 runs (63 atoms): 12 to 16 s each on one shared H100.", "search for a cluster's structures on the learned potential PET-MAD-S v1.6.0 (63 atoms): 627 s on 8 vCPUs (Intel Xeon).", "search for a cluster's structures on the learned potential PET-OMat-S v1.0.0 (63 atoms): 447 s on 8 vCPUs (Intel Xeon).", "r²SCAN+rVV10 points of a first look at a cluster, in the DFT code, 5 runs (63 atoms): 145 to 321 s each on 8 vCPUs (AMD EPYC, Intel Xeon).", "r²SCAN+rVV10 points of a first look at a cluster (first steps chosen on PET-OMat-S v1.0.0, corrected to them), in the DFT code, 2 runs (63 atoms): 142 s each on 8 vCPUs (AMD EPYC).", "r²SCAN+rVV10 points of a first look at a cluster (first steps chosen on PET-MAD-S v1.6.0, corrected to them), in the DFT code, 2 runs (63 atoms): 224 to 271 s each on 8 vCPUs (AMD EPYC, Intel Xeon).", "r²SCAN+rVV10 points that relax a cluster (first steps chosen on PET-MAD-S v1.6.0, corrected to them), in the DFT code (63 atoms): 164 s on 8 vCPUs (Intel Xeon).", "r²SCAN+rVV10 points that relax a cluster (first steps chosen on PET-OMat-S v1.0.0, corrected to them), in the DFT code (63 atoms): 151 s on 8 vCPUs (AMD EPYC).", "r²SCAN+rVV10 points that relax a cluster, with the search for lower states (first steps chosen on PET-MAD-S v1.6.0, corrected to them), in the DFT code (63 atoms): 1,039 s on 16 vCPUs (AMD EPYC).", "r²SCAN+rVV10 points that relax a cluster, with the search for lower states (first steps chosen on PET-OMat-S v1.0.0, corrected to them), in the DFT code (63 atoms): 269 s on 16 vCPUs (AMD EPYC).", "PBEsol points that relax a cluster, with the search for lower states (first steps chosen on PET-MAD-S v1.6.0, corrected to them), in the DFT code (63 atoms): 318 s on 16 vCPUs (AMD EPYC).", "rev-vdW-DF2 points that relax a cluster, with the search for lower states (first steps chosen on PET-MAD-S v1.6.0, corrected to them), in the DFT code (63 atoms): 346 s on 16 vCPUs (AMD EPYC).", "r²SCAN+rVV10 single points of a cluster lifted off its slab, with the search for lower states, in the DFT code (3 atoms): 867 s on 8 vCPUs (Intel Xeon)."]}